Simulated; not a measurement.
{"film": "amorphous In–Ga–Zn oxide (In:Ga:Zn = 3:1:2)", "defect": "an added N₂ molecule", "series": "N₂ molecules in amorphous In–Ga–Zn oxide (In:Ga:Zn = 3:1:2), from site to site", "method": "Plane-wave PAW DFT in our DFT code, at the one k-point (¼, ¼, ¼) and at the film's own fixed lattice. r²SCAN found the structures, with the middle of a smooth cutoff at 330 eV in the searches and then at 540 eV. HSE06, DD-PBE0 and HISS are single points at those structures, at 510 eV. DD-PBE0 has 1/ε∞ = 0.26 of exact exchange, by the film's calculated ε∞, and HISS is a double range-separated hybrid. An even number of electrons was relaxed without spin, and then tested for a lower magnetic state in r²SCAN, but not in the hybrids. \"HSE06, relaxed\" is no single point, but has each structure converged again in HSE06. At each charge DFT relaxed starting structures about the site. Where a first round of those gave a form of the wanted sort, with an even number of electrons, a learned potential proposed more. The lowest form of that sort was taken, which needn't be the lowest in the cell. Where hops were searched, it then settled, step by step, into any lower minimum that it reaches with its charge kept, either over less than 0.2 eV or, if that minimum is no hop away, by a way no higher than its lowest hop. The film wasn't annealed about it. Only whole, neutral N₂ was searched. The first starts lay within about 3.5 Å of the chosen O, and were followed wherever they relaxed to. No dispersion correction was added, which would lower a molecule's energy in the film. Its turning and rattling are treated as harmonic vibrations, which is crude in a wide void. A formation energy counts from the free molecule at rest. The edges are from a 2×2×2 mesh through Γ. Electrons that spread over more than a quarter of the atoms are the band's, and give no value. Atoms' charges and spins, lengths and harmonic wavenumbers are r²SCAN's, the last with all but the defect's own atoms held. A free energy adds the ideal gases, those atoms' modes and an O₂'s spin states, less the chosen O's three modes for each O of the film that those atoms include or replace, and no other change in the film's vibrations or edges. To see whether the glass itself had relaxed, each of r²SCAN's forms was undone and relaxed, which can miss a gain. A form one hop away wasn't, and may include one. It's the end of a hop that was recorded, and others may end lower. In, Ga and Zn count as bonded to O, F or N within 2.65, 2.35 and 2.5 Å, and to Cl within 0.35 more. Two anions are bonded within 2.1 Å, or 2.3 with Cl. A metal's count of O leaves out an added O₂. Its bond to O is broken or made if it passes that length by 0.15 Å on both sides. Coordinates are in Å from the middle of the defect's anions, or from the O that has most of a lone hole, as are a form's distances to the chosen site and to other forms. The film's change leaves out any atom that is added or taken out, with its bonds.", "film's_making": "The film is modelled by 7 cubic, periodic and stoichiometric cells of 168 atoms, with no surface and no hydrogen of their own. A learned potential cooled each from a melt, at 10 K/ps from 1,900 to 700 K, at no pressure. 1 more of this film's cells was dropped for beginning to crystallise. r²SCAN relaxed the cells to zero pressure, though a cube keeps a shear stress of about 1 GPa, and aged them: it put a vacancy (neutral, and +2) or a proton at each O, or a hydride beside each metal atom, relaxed, undid that and relaxed again, and kept any form that was over 0.04 eV lower with no O–O or metal–metal bond. A wider search can still find lower ones. A sputtered or ALD film isn't made so, and its structure may differ.", "known_errors": "At 30 sites of ten such defects in three compositions, r²SCAN's search was repeated with up to twice the starts and other random shakes. Of their 55 forms, 51 kept their energy within 0.05 eV. The other four differed by 0.3 to 0.5 eV (20 to 35% of r²SCAN's mean gap), two each way, so a search can miss a lower form. In cells four times as large, relaxed again in r²SCAN at the lower cutoff and with no new search, 55 formation energies moved by 0.13 eV, and 39 levels by 0.12 (root mean squares; both about 9% of that gap). Those of charged added O, of two holes and of two trapped electrons moved by up to 0.5. At the same structures, 16 r²SCAN levels differed in VASP by 0.04 eV, and 47 formation energies by 0.08 (root mean squares; 3 and 6% of that gap).", "lab_check": "No energy or level of this defect in an amorphous film was compared with a measurement, so those and their trends with composition are unchecked.", "cell": {"atoms": "In36 Ga12 Zn24 O96", "side_Å": 13.04, "film's_density_g/cm³": 6.19}, "site": "cell 3, site 96, an O that was chosen beside its cell's widest void", "cell's_gap_eV": {"r²SCAN": 1.14, "HSE06": 2.22, "DD-PBE0": 3.0, "HISS": 3.11, "HSE06, relaxed": 2.29}, "charges": [{"charge": "0", "starting_structures": "27", "it_is": "an N₂ molecule", "bonds": ["N–N at 1.093 Å"], "its_anions": [{"atom": "N", "its_metals_(and_how_many_O_each_has)": "none", "Bader_charge_e": 0.0}, {"atom": "N", "its_metals_(and_how_many_O_each_has)": "none", "Bader_charge_e": -0.04}], "from_the_chosen_site_Å": 2.63, "film's_change": {"furthest_move": "O by 2.54 Å", "move_over_0.5_Å": "4 O, 3 Zn and 2 In", "bonds_broken": "3 In–O and 4 Zn–O", "bonds_made": "2 In–O and 5 Zn–O"}, "atoms_within_3.5_Å_xyz": "N -0.03 0.26 0.48; N 0.03 -0.26 -0.48; O 0.26 -2.94 0.84; O 2.07 1.61 -1.72; O -2.55 -0.50 -2.06; O 0.54 3.23 0.53; O 2.98 0.99 1.08; O -0.74 1.89 -2.64; Zn 1.81 -2.87 -0.30; In 1.54 2.24 2.06", "its_own_atoms'_wavenumbers_cm⁻¹": [2408, 174, 148, 126, 92, 56], "to_add_for_a_free_energy_eV": {"against": "1 bar of N₂"}}], "notes": ["At charge 0, this is the form into which it settled while its hops were searched, 0.04 eV under the first search's lowest in r²SCAN."], "note_on_the_runs": "A run of rough relaxations has up to four, with the time of all and the steps of the longest.", "run_times": ["rough r²SCAN relaxations of a search, in our DFT code, 9 runs (168 to 170 atoms): 74 to 1,802 s each on 4 vCPUs (AMD EPYC, Intel Xeon).", "relaxations with a learned potential, and not DFT (170 atoms): 8 s on one shared H100.", "r²SCAN relaxation and single point, in our DFT code, 4 runs (168 to 170 atoms): 211 to 695 s each on 8 vCPUs (AMD EPYC, Intel Xeon).", "single points in HSE06, DD-PBE0, HISS, with the search for lower states, in our DFT code (170 atoms): 51 s on one H100.", "HSE06 relaxation and single point, in our DFT code, 2 runs (170 atoms): 24 to 32 s each on one H100.", "r²SCAN force constants by finite differences, in our DFT code, 3 runs (168 to 170 atoms): 481 to 851 s each on 8 vCPUs (AMD EPYC, Intel Xeon).", "the molecule N₂ in each method, with its modes, in our DFT code (2 atoms): 130 s on 8 vCPUs (AMD EPYC).", "single points in HSE06, DD-PBE0, HISS, with the search for lower states, in our DFT code (170 atoms): 628 s on 16 vCPUs (AMD EPYC).", "rough r²SCAN relaxations of a search, in our DFT code (168 atoms): 52 s on 8 vCPUs (AMD EPYC).", "single points in HSE06, DD-PBE0, HISS, with the search for lower states, in our DFT code (168 atoms): 52 s on one H200.", "HSE06 relaxation and single point, in our DFT code (168 atoms): 31 s on one H200.", "single points in r²SCAN, HSE06, DD-PBE0, HISS, with the search for lower states, in our DFT code (168 atoms): 130 s on one H200.", "single points in HSE06, with the search for lower states, in our DFT code (168 atoms): 42 s on one H200."]}